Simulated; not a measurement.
{"property": "how strain changes a point defect's energies", "host": "wurtzite AlN", "formula": "AlN", "defect": "Li on a site of Al paired with S on a site of N", "symbol": "Li_Al–S_N", "method": "Plane-wave PAW DFT, in a supercell of 300 sites with one k-point at Γ, Gaussian smearing of 0.01 eV and no symmetry, at 0 K and without vibrations, dispersion or spin–orbit coupling. Each charge starts from its own lowest site, structure and spin, which a search of many sites, rebonded shapes and random moves had found in r²SCAN and HSE06, without strain and with an older build. HSE06 relaxed the atoms to 0.005 eV/Å without strain, and to 0.01 at each strain of the series. DD-r²SCAN and r²SCAN each moved the atoms again, without strain. Each method has its own lattice and elastic constants, and its cutoff's middle is 510 eV in HSE06, 570 eV in DD-r²SCAN and 570 eV in r²SCAN. DD-r²SCAN is a dielectric-dependent global hybrid on r²SCAN, whose 23.6% of exact exchange is the inverse of r²SCAN's optical permittivity. G₀W₀ gives only the slope of the host's gap, on r²SCAN's orbitals and lattice and among 6×6×2 k-points, and warned that its gap or screening isn't converged. Each relaxed cell was searched for lower electronic states, with an open shell's net spin held. A strained one starts from the unstrained structure and magnetic order, so another form may come lower under strain. Dipoles come from the stress less the perfect supercell's, averaged over the defect's own symmetry. Charged formation energies have Kumagai and Oba's correction, with r²SCAN's static permittivity and its slope in the strain. Their dipoles take the band edge's own slope, in place of the program's estimated offset.", "known_error": "Against measurements, and as a share of their mean size, HSE06 missed the volumes of 12 dopants in Si, Ge, GaAs and diamond by 20% on average, the pressure shifts of 16 levels in Si, Ge, GaAs and InP by 19%, and the traceless dipoles of 6 defects in Si and diamond by 26%, with every clear sign right. Most of those levels' shifts are largely the band's own. No other host was checked, and so no oxide or nitride.", "definitions": "Strain and stress are positive in tension. The conventional cell's a lies along x and its b in the plane of x and y, and tensors are listed as xx, yy, zz, yz, xz and xy. The elastic dipole is minus the formation energy's slope in the strain, with the atoms' chemical potentials fixed. The relaxation volume is that energy's slope in the pressure, where 1 Å³ is 6.24 meV/GPa. It's the crystal's change of volume at a fixed number of sites. An atom's listed neighbours are only its nearest, and may leave out bonds that are over about a tenth longer. A charged defect's values depend on where its electrons go, and have the Fermi level tied to the valence band's top unless they name the conduction band. Where a strain splits either edge, dipoles and slopes take its mean, while the series takes the highest valence state and the lowest conduction one. Under biaxial strain the crystal is a film on the named plane with a free face, and under uniaxial stress a bar along the named direction with free sides, both by linear elasticity. Slopes are for the printed orientation under each equivalent plane or direction. The series takes at each sign the one that lowers the energy most, as if the defect could turn. Each charge is oriented and turned by itself, so the difference of two charges' printed slopes needn't be a level's. The values hold only for the printed form and its copies under the host's symmetry. Any form on an unlike site or along an unlike bond (basal instead of along c, or the reverse) wasn't strained, though it can lie close in energy and have slopes of the other sign.", "notes": ["By the search it can also take the charge +2, at which it wasn't strained."], "host_crystal": {"space_group": "P6_3mc", "a_b_c_Å": {"HSE06": [3.105, 3.105, 4.968], "DD-r²SCAN": [3.094, 3.094, 4.951], "r²SCAN": [3.107, 3.107, 4.979]}, "volume_per_atom_Å3": {"HSE06": 10.37, "DD-r²SCAN": 10.26, "r²SCAN": 10.41}, "bulk_modulus_GPa": {"HSE06": 212, "DD-r²SCAN": 220, "r²SCAN": 210}, "elastic_constants_in_HSE06_GPa": {"C11": 406, "C12": 140, "C13": 110, "C33": 381, "C44": 123, "C66": 133}, "band_gap_eV": {"HSE06": 5.62, "DD-r²SCAN": 6.79, "r²SCAN": 4.91}, "gap_under_pressure_meV_per_GPa": {"HSE06": 43.7, "DD-r²SCAN": 43.8, "r²SCAN": 42.1, "G₀W₀": 47.5}, "dipole_to_add_per_unit_charge_for_the_conduction_band_in_HSE06_eV": [12.2, 12.2, 4.4, 0.0, 0.0, 0.0]}, "states": [{"charge": 1, "net_spin_μB": 2, "structure_in_HSE06": {"point_group_within_0.04_Å": "m", "in_words": "One Li has 1 N at 1.87 Å, 2 N at 2.10 Å, 1 S at 2.27 Å and 3 Al at 2.55 to 2.67 Å, and lies 0.69 Å from a site of Al, which in the perfect crystal has 4 neighbours at a mean 1.89 Å. One S has 3 Al at 2.22 to 2.25 Å and 1 Li at 2.27 Å, and lies 0.32 Å from a site of N, which in the perfect crystal has 4 neighbours at a mean 1.89 Å. The largest moments, in μB, are 0.67 on N, 0.67 on N and 0.11 on S.", "nearest_atoms_Å": ["Li 0.00 -0.08 -1.13", "S 0.00 0.08 1.13", "N 0.00 -1.95 -1.13", "N 1.77 1.05 -1.12", "N -1.77 1.05 -1.12", "Al -1.75 1.05 2.10", "Al 1.75 1.05 2.10", "Al 0.00 -1.97 2.06", "Al 0.00 -1.86 -2.96", "Al 1.58 0.93 -3.04", "Al -1.58 0.93 -3.04"]}, "Bader_charges_and_volumes_in_HSE06": "Li +0.86 e and 2.8 Å³; S -1.59 e and 24.0 Å³; the perfect host's Al +2.48 e and 3.7 Å³; the perfect host's N -2.48 e and 17.0 Å³", "elastic_dipole_eV": {"HSE06": [15.9, 17.5, 18.8, 2.1, 0.0, 0.0], "DD-r²SCAN": [16.8, 18.3, 19.7, 2.2, 0.0, 0.0], "r²SCAN": [15.5, 17.6, 18.5, 1.8, 0.0, 0.0]}, "relaxation_volume_Å3": {"HSE06": 13.2, "DD-r²SCAN": 13.4, "r²SCAN": 13.2}, "relaxation_volume_with_the_Fermi_level_at_the_conduction_band_Å3": {"HSE06": 20.2, "DD-r²SCAN": 20.4, "r²SCAN": 20.0}, "slopes_of_the_formation_energy": {"meV_per_%_of_biaxial_strain": {"(0 0 1)": {"HSE06": -225, "DD-r²SCAN": -240, "r²SCAN": -229}}, "meV_per_%_of_strain_under_uniaxial_stress": {"[1 0 0]": {"HSE06": -70, "DD-r²SCAN": -76, "r²SCAN": -68}, "[1 1 0], [0 1 0]": {"HSE06": -85, "DD-r²SCAN": -90, "r²SCAN": -88}}}}, {"charge": 0, "net_spin_μB": 1, "structure_in_HSE06": {"point_group_within_0.04_Å": "m", "in_words": "One S has 1 Li at 2.17 Å and 3 Al at 2.19 to 2.26 Å, and lies 0.17 Å from a site of N, which in the perfect crystal has 4 neighbours at a mean 1.89 Å. One Li has 2 N at 1.88 Å, 1 S at 2.17 Å and 1 N at 2.20 Å, and lies 0.47 Å from a site of Al, which in the perfect crystal has 4 neighbours at a mean 1.89 Å. The largest moments, in μB, are 0.65 on N.", "nearest_atoms_Å": ["Li 0.91 0.53 0.25", "S -0.91 -0.53 -0.24", "N 2.22 -0.67 -0.36", "N 0.53 2.26 -0.36", "Al -1.03 -2.63 0.34", "Al -2.80 0.42 0.34", "N 0.50 0.29 2.40", "Al -1.01 -0.58 -2.50"]}, "Bader_charges_and_volumes_in_HSE06": "S -1.64 e and 23.7 Å³; Li +0.86 e and 2.7 Å³", "elastic_dipole_eV": {"HSE06": [18.8, 19.3, 13.8, -1.2, -2.1, -0.5], "DD-r²SCAN": [19.5, 20.1, 14.6, -1.3, -2.3, -0.5], "r²SCAN": [18.8, 19.4, 13.2, -1.1, -1.9, -0.5]}, "relaxation_volume_Å3": {"HSE06": 12.9, "DD-r²SCAN": 13.0, "r²SCAN": 12.9}, "slopes_of_the_formation_energy": {"meV_per_%_of_biaxial_strain": {"(0 0 1)": {"HSE06": -301, "DD-r²SCAN": -313, "r²SCAN": -309}}, "meV_per_%_of_strain_under_uniaxial_stress": {"[1 0 0], [1 1 0]": {"HSE06": -103, "DD-r²SCAN": -108, "r²SCAN": -106}, "[0 1 0]": {"HSE06": -114, "DD-r²SCAN": -119, "r²SCAN": -118}}}}, {"charge": -1, "net_spin_μB": 0, "structure_in_HSE06": {"point_group_within_0.1_Å": "m", "in_words": "One S has 3 Al at 2.18 to 2.22 Å and 1 Li at 2.18 Å, and lies on a site of N, which in the perfect crystal has 4 neighbours at a mean 1.89 Å. One Li has 3 N at 1.95 to 1.98 Å and 1 S at 2.18 Å, and lies 0.43 Å from a site of Al, which in the perfect crystal has 4 neighbours at a mean 1.89 Å. The host's other largest moves are Al by 0.30 Å.", "nearest_atoms_Å": ["Li 0.89 0.51 0.37", "S -0.89 -0.51 -0.37", "N 2.25 -0.65 -0.42", "N 0.57 2.27 -0.42", "N 0.56 0.32 2.32", "Al -0.99 -2.59 0.29", "Al -2.74 0.43 0.29", "Al -0.98 -0.57 -2.58"]}, "Bader_charges_and_volumes_in_HSE06": "S -1.67 e and 23.5 Å³; Li +0.85 e and 2.7 Å³", "elastic_dipole_eV": {"HSE06": [20.8, 21.3, 10.0, -0.3, -0.5, -0.4], "DD-r²SCAN": [21.6, 22.1, 10.5, -0.3, -0.6, -0.5], "r²SCAN": [20.6, 21.2, 9.8, -0.3, -0.6, -0.5]}, "relaxation_volume_Å3": {"HSE06": 12.8, "DD-r²SCAN": 12.8, "r²SCAN": 12.8}, "relaxation_volume_with_the_Fermi_level_at_the_conduction_band_Å3": {"HSE06": 5.8, "DD-r²SCAN": 5.8, "r²SCAN": 6.1}, "slopes_of_the_formation_energy": {"meV_per_%_of_biaxial_strain": {"(0 0 1)": {"HSE06": -363, "DD-r²SCAN": -377, "r²SCAN": -364}}, "meV_per_%_of_strain_under_uniaxial_stress": {"[1 0 0], [1 1 0]": {"HSE06": -126, "DD-r²SCAN": -131, "r²SCAN": -126}, "[0 1 0]": {"HSE06": -135, "DD-r²SCAN": -141, "r²SCAN": -137}}}}], "levels": [{"transition": "(+1/0)", "notes": ["These charges' lowest forms are different centres, on unlike sites, along unlike axes or with their parts exchanged. So this level and its shifts hold only if the defect can move from one to the other."], "above_the_valence_band_eV": {"HSE06": 0.83, "DD-r²SCAN": 1.39, "r²SCAN": 0.36}, "growth_of_its_distance_from_the_valence_band_meV_per_GPa": {"HSE06": -2, "DD-r²SCAN": -2, "r²SCAN": -2}, "growth_of_its_distance_from_the_conduction_band_meV_per_GPa": {"HSE06": 46, "DD-r²SCAN": 46, "r²SCAN": 44}}, {"transition": "(0/-1)", "above_the_valence_band_eV": {"HSE06": 1.31, "DD-r²SCAN": 1.85, "r²SCAN": 0.85}, "growth_of_its_distance_from_the_valence_band_meV_per_GPa": {"HSE06": -1, "DD-r²SCAN": -1, "r²SCAN": -1}, "growth_of_its_distance_from_the_conduction_band_meV_per_GPa": {"HSE06": 45, "DD-r²SCAN": 45, "r²SCAN": 43}}], "agreement_of_the_methods": "Each of the defect's volumes and slopes has 3 methods. Of the 16 that aren't close to zero, they agree on every sign, and their range is a median 4% of the largest size.", "series_in_HSE06": {"hydrostatic_pressure": {"volume_change_%": [-1.5, 0.0, 1.5], "pressure_GPa": [3.27, 0.0, -3.08], "band_gap_eV": [5.761, 5.623, 5.485], "charge_+1": {"change_in_formation_energy_meV": [261, 0, -263], "the_same_at_the_conduction_band_meV": [399, 0, -400], "mean_distance_from_Li_to_its_1_nearest_N_Å": [1.858, 1.867, 1.876], "mean_distance_from_S_to_its_3_nearest_Al_Å": [2.225, 2.233, 2.241]}, "charge_0": {"change_in_formation_energy_meV": [254, 0, -257], "mean_distance_from_S_to_its_1_nearest_Li_Å": [2.155, 2.167, 2.179], "mean_distance_from_Li_to_its_2_nearest_N_Å": [1.865, 1.877, 1.889]}, "charge_-1": {"change_in_formation_energy_meV": [251, 0, -253], "mean_distance_from_S_to_its_3_nearest_Al_Å": [2.183, 2.192, 2.2], "mean_distance_from_Li_to_its_3_nearest_N_Å": [1.945, 1.963, 1.981]}, "(+1/0)_between_different_centres_above_the_valence_band_eV": [0.826, 0.832, 0.838], "(0/-1)_above_the_valence_band_eV": [1.304, 1.307, 1.311]}, "biaxial_strain_on_(0 0 1)": {"strain_%": [-2.0, -1.0, 0.0, 1.0, 2.0], "stress_GPa": [-10.51, -5.05, 0.0, 4.65, 8.92], "volume_change_per_unit_strain": 1.42, "band_gap_eV": [6.014, 5.84, 5.623, 5.405, 5.189], "rise_of_the_valence_top_beyond_its_mean_slope_meV": [28, -2, 0, -4, -15], "charge_+1": {"change_in_formation_energy_meV": [434, 212, 0, -238, -499], "the_same_at_the_conduction_band_meV": [826, 430, 0, -455, -933], "mean_distance_from_Li_to_its_1_nearest_N_Å": [1.833, 1.849, 1.867, 1.884, 1.901], "mean_distance_from_S_to_its_3_nearest_Al_Å": [2.211, 2.222, 2.233, 2.245, 2.256]}, "charge_0": {"change_in_formation_energy_meV": [586, 298, 0, -304, -614], "mean_distance_from_S_to_its_1_nearest_Li_Å": [2.136, 2.151, 2.167, 2.184, 2.203], "mean_distance_from_Li_to_its_2_nearest_N_Å": [1.858, 1.866, 1.877, 1.89, 1.905]}, "charge_-1": {"change_in_formation_energy_meV": [675, 360, 0, -365, -732], "mean_distance_from_S_to_its_3_nearest_Al_Å": [2.173, 2.182, 2.192, 2.201, 2.211], "mean_distance_from_Li_to_its_3_nearest_N_Å": [1.934, 1.948, 1.963, 1.98, 1.997]}, "(+1/0)_between_different_centres_above_the_valence_band_eV": [0.984, 0.917, 0.832, 0.766, 0.718], "(0/-1)_above_the_valence_band_eV": [1.396, 1.369, 1.307, 1.246, 1.188]}, "uniaxial_stress_along_[1 0 0]_unless_another_is_named": {"strain_%": [-1.0, 0.0, 1.0], "stress_GPa": [-3.53, 0.0, 3.35], "volume_change_per_unit_strain": 0.51, "band_gap_eV": [5.698, 5.623, 5.544], "charge_+1": {"direction": ["[1 0 0]", null, "[1 1 0]"], "change_in_formation_energy_meV": [63, 0, -91], "the_same_at_the_conduction_band_meV": [138, 0, -169], "mean_distance_from_Li_to_its_1_nearest_N_Å": [1.86, 1.867, 1.873], "mean_distance_from_S_to_its_3_nearest_Al_Å": [2.229, 2.233, 2.237]}, "charge_0": {"direction": ["[1 0 0]", null, "[0 1 0]"], "change_in_formation_energy_meV": [101, 0, -117], "mean_distance_from_S_to_its_1_nearest_Li_Å": [2.16, 2.167, 2.171], "mean_distance_from_Li_to_its_2_nearest_N_Å": [1.876, 1.877, 1.886]}, "charge_-1": {"direction": ["[1 0 0]", null, "[0 1 0]"], "change_in_formation_energy_meV": [123, 0, -138], "mean_distance_from_S_to_its_3_nearest_Al_Å": [2.189, 2.192, 2.196], "mean_distance_from_Li_to_its_3_nearest_N_Å": [1.96, 1.963, 1.973]}, "(+1/0)_between_different_centres_above_the_valence_band_eV": [0.87, 0.832, 0.806], "(0/-1)_above_the_valence_band_eV": [1.329, 1.307, 1.286]}}, "run_times": ["HSE06 relaxation and search for lower states of the perfect supercell, in the DFT code (300 atoms): 30 s on one H100.", "HSE06 relaxation and search for lower states, in the DFT code, 3 runs (300 atoms): 37 to 43 s each on one H100.", "HSE06 relaxations and searches for lower states under strain of the perfect supercell, in the DFT code, 5 runs (300 atoms): 50 to 97 s each on one H200.", "HSE06 relaxations and searches for lower states under strain, in the DFT code, 3 runs (300 atoms): 210 to 230 s each on one H100.", "DD-r²SCAN relaxation and search for lower states of the perfect supercell, in the DFT code (300 atoms): 43 s on one H200.", "DD-r²SCAN relaxation and search for lower states, in the DFT code, 3 runs (300 atoms): 43 to 60 s each on one H100.", "r²SCAN relaxation and search for lower states of the perfect supercell, in the DFT code (300 atoms): 66 s on 16 vCPUs (AMD EPYC).", "r²SCAN relaxation and search for lower states, in the DFT code, 3 runs (300 atoms): 173 to 258 s each on 16 vCPUs (AMD EPYC 9755, Intel Xeon 6975P-C)."]}